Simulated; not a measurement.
{"formula": "Rb2AgCmBr6", "space_group": "Fm-3m", "property": "effective masses", "method": {"name": "r²SCAN+rVV10 without spin–orbit coupling or phonons, as the bare bands' conductivity masses, averaged over each edge's carriers at 300 K", "program": "The DFT code and BoltzTraP2 26.3.1", "known_error": "We have no test on magnets or on bands as narrow as its electrons', whose masses depend strongly on the functional, and whose real carriers often hop as small polarons."}, "notes": ["The distance to the next band is the least at one k-point, among the states within 0.1 eV of the edge.", "The masses are averaged over magnetic domains.", "The moments are held in their order, which a real crystal may have lost at 300 K. Another order, even of nearly the same energy, can halve or double a heavy mass.", "Values are capped at 50 mₑ. A heavier mass is only rough, and the interpolation's noise can make it far too light.", "In reality an actinide's 5f bands are much changed by spin–orbit coupling and by correlation, which are left out, so the figures for any edge that is made of them are only a rough guide.", "The remaining notes are on the crystal's structure and ground state.", "Nearly all the compounds of Cm from which the hull is built are copies of like elements' compounds, so a missing competing phase is likelier than usual.", "The gap of a halide in r²SCAN+rVV10 is typically 25 to 35% too narrow, by our tests.", "With spin–orbit coupling a gap in r²SCAN+rVV10 is usually too narrow, so it needn't be nearer the real one than the gap without.", "r²SCAN+rVV10 can choose the wrong magnetic order, or give one to a crystal that really has none."], "caution": "Some of these results are doubtful; see the notes after them.", "structure": {"cell": {"a": 11.208}, "sites": [["Rb", "8c", 0.25, 0.25, 0.25], ["Ag", "4a", 0, 0, 0], ["Cm", "4b", 0.5, 0.5, 0.5], ["Br", "24e", 0.2486, 0, 0]], "relaxed_in": "r²SCAN+rVV10", "starting_structure": "a guess, made by putting other elements into another crystal's structure, with its cell estimated from like compounds, by learned potentials and a fit to DFT's volumes"}, "values": {"electron_mass_mₑ": "over 50", "electron_density_of_states_mass_mₑ": 21, "effective_density_of_conduction_states_at_300_K_per_cm3": 2.3e+21, "distance_to_the_next_conduction_band_of_its_spin_eV": 0.12, "hole_mass_mₑ": 0.63, "hole_density_of_states_mass_mₑ": 2.0, "effective_density_of_valence_states_at_300_K_per_cm3": 7.1e+19, "distance_to_the_next_valence_band_of_its_spin_eV": 0.0}, "ground_state": {"method": "r²SCAN+rVV10", "program": "dft", "energy_above_hull_meV_per_atom": 60, "magnetic_order": "antiferromagnetic", "kind_of_order_is_decided_in_this_method": false}, "notes_on_the_results": {"notes": ["Electrons: 1400 mₑ in all directions. Their density-of-states mass, with all bands and valleys, is 20.5 mₑ. At the edge's own wavevector, the next band of its spin lies 0.15 eV higher. Among the states within 0.1 eV of the edge, that vertical distance falls to about 0.12 eV.", "HSE06 puts a band edge in another valley, so the masses may differ from these.", "The magnetic cell is twice as large as the crystal's primitive cell. That folds the bands, so the next band can be the same one, brought from another wavevector.", "The remaining notes are on the crystal's structure and ground state.", "The magnetic order is undecided, since the lowest states are too close to rank with confidence. The spins lie 7.9 Å or more apart and hardly couple, so they would be paramagnetic at all but the lowest temperatures."]}, "run_times": {"this_property": ["r²SCAN+rVV10 single point with band energies, 7 runs (20 atoms, 64 k-points, spin-polarised): from 40 s (bands at 1 k-point) to 11 min (bands at 252 k-points) on 16 vCPUs (Intel Xeon), summing to 36 min.", "BoltzTraP2, band interpolation and Boltzmann transport (20 atoms, 24 bands, 569 irreducible k-points): 9 s on 4 vCPUs (AMD EPYC).", "Together these used 9.5 vCPU-hours."]}}